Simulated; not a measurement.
{"material": "Im-3m K(110) on Pnma YF₃(010)", "family": "metals on semiconductors and insulators", "design": {"substrate": "YF3", "film": "K", "fit": 1}, "method": "One abrupt interface between two stoichiometric slabs in vacuum, at 0 K, with the film strained to the substrate. Indices are on the axes of each space group's standard setting. Each crystal was relaxed beforehand in r²SCAN+rVV10 in VASP. The learned potential PET-MAD ranked its faces and endings, and with D3 chose the arrangement, and but for magnetic metals and some other magnets set the film's thinning and inner displacements and each slab's far face, which DFT holds as they are. r²SCAN+rVV10 in our DFT code (PAW, 480 eV, dipole correction) relaxed up to 6 Å on each side of the interface, and the same atoms of each slab alone, for up to three pairs of endings. The values are those of the pair with the highest work of separation less the cost of its two cuts, which is the potential's less what the bare slabs gain in DFT. Band edges are those of the unstrained bulk crystals in HSE06, plus any spin–orbit shift from r²SCAN in VASP, lined up by the atoms' potentials in each slab's middle, and followed to the interface along any field there.", "check_against_measurements": {"summary": "The barriers were compared with published measurements on 249 pairs, whatever face was measured and with a pair's two barriers related by its measured gap, and were 0.45 eV off for electrons and 0.53 for holes (root mean square), with the largest misses on wide gaps. Their differences between two substrates under one metal beat predicting none, though for electrons only narrowly without the gaps of over 5 eV, but those between two metals on one substrate didn't: they were 0.44 eV off against 0.38, though 70% of those measured at 0.2 eV or more had the right sign. The works were compared with those of 62 pairs, mostly from liquid drops on ceramics or glass and then raised by 28% (the median by which the solid metals' calculated surface energies exceed their liquids' measured surface tensions), and were 0.76 J/m² too high on average, most of all on nitrides, SiC and diamond, and their differences were worse than predicting none (1.04 against 0.54 J/m²). The dipole is unchecked. Where two metals' barriers were calculated to differ by 0.65 eV or more, the measured difference was typically a third of that, so a ranking of metals is the calculation's, and may not hold in real contacts. The 25 electron barriers that were calculated at 0.6 eV or less, with 1.5 eV or more for holes, were 0.5 eV too low on average. About a fifth of the library was added after this comparison: most of its magnets, ordered alloys and semimetals, every crystal of over 24 atoms, and those with Pr, Nd or a noble gas. Eleven electron barriers with those metals, seven of them Cr's, were then 0.77 eV off, or 0.43 without Cr on BN, which was 2.2 eV too low. Three more were stopped unfinished.", "properties": {"electron barrier": {"bar": "missed, with an error in a change of substrate of 0.63 eV, against a bar of 0.40 and 1.31 for predicting no change", "least_change_taken_as_resolved": "0.65 eV"}, "hole barrier": {"bar": "missed, with an error in a change of substrate of 0.80 eV, against a bar of 0.40 and 1.71 for predicting no change", "least_change_taken_as_resolved": "0.8 eV"}}, "failed": {"a barrier's change between two metals on one substrate": "an error of 0.44 eV, against a bar of 0.40 and 0.38 for predicting no change", "work of separation": "an error in a change of 1.04 J/m², against a bar of 0.45 and 0.54 for predicting no change"}}, "known_limit": "Against measurements of liquid metals on crystals with a gap, this method's works of separation did worse than predicting no change. They are those of ideal, clean faces, and can be many times the measured ones, above all on diamond, SiC and nitrides.", "warnings": ["Nothing tests how far the two crystals would react in time, or whether this interface could be grown. Other faces, endings or oxygen contents can give very different values."], "substrate": {"formula": "YF3", "space_group": "Pnma", "lattice_lengths_A": [6.37, 6.835, 4.34], "face": "(010)", "cells_in_the_ending": 1, "outer_planes_before_relaxing": "F₂, Y₂F₂ at 1.3 Å, F₂ at 2.6 Å", "on_the_relaxed_bare_face": "each element's outermost atom lies at a depth of 0.0 Å for F and 1.3 Å for Y", "hse06_gap_eV": 10.31, "r2scan_rvv10_gap_without_spin_orbit_coupling_eV": 8.72, "spin_orbit_coupling_included": true, "bare_ionisation_energy_eV": 10.79, "bare_electron_affinity_eV": 0.48}, "film": {"formula": "K", "space_group": "Im-3m", "lattice_lengths_A": [5.304, 5.304, 5.304], "face": "(110)", "cells_in_the_ending": 1, "outer_planes_before_relaxing": "K, K at 3.8 Å", "note": "The lattice lengths are the unstrained crystal's, and the bare levels the strained film's.", "bare_work_function_eV": 2.39}, "fit": "4 cells of K(110) on 3 of YF₃(010), with [1-10] along [101], in 82.9 Å² and 160 atoms; the film is strained by +4.0% and +0.2% in the plane and −1.0% along its normal", "values": {"electron_barrier_eV": 1.81, "hole_barrier_eV": 8.5, "work_of_separation_J_per_m2": 0.24, "shortest_distance_across_A": 2.64, "interface_dipole_eV": 0.09}, "standard_errors": {}, "definitions": {"electron_barrier_eV": "The substrate's conduction edge less the Fermi level.", "hole_barrier_eV": "The Fermi level less the substrate's valence edge.", "work_of_separation_J_per_m2": "The energy to part the interface into two relaxed slabs, with the film still strained.", "shortest_distance_across_A": "The shortest distance between an atom of the substrate and one of the film.", "interface_dipole_eV": "How far joining raises the film's levels against the substrate's, from where a common vacuum level puts them."}, "search": ["the learned potential PET-MAD, with D3's dispersion, relaxed 32 placings, and has a work of separation of 0.58 J/m² for this one", "YF₃ ends, before relaxing and in one cell of its face, in F₂, Y₂F₂ at 1.3 Å, F₂ at 2.6 Å"], "other_endings": [], "bonding": "shortest distance across 2.64 Å (K–F, the film's atom first); contacts within 1.17 times their covalent radii and 0.7 Å of both atoms' shortest: K–F 7.2 per nm² at 2.64–2.87 Å", "structure": {"cell_A": [[4.34, 6.37, 0.0], [-8.679, 6.37, 0.0], [0.0, 0.0, 48.0]], "symbols": "F F Y Y F F F F F F Y Y F F F F F F Y Y F F F F F F Y Y F F F F F F Y Y F F F F F F Y Y F F F F F F Y Y F F F F F F Y Y F F F F F F Y Y F F F F F F Y Y F F F F F F Y Y F F F F F F Y Y F F F F F F Y Y F F F F F F Y Y F F F F F F Y Y F F F F F F Y Y F F F F F F Y Y F F F F F F Y Y F F F F K K K K K K K K K K K K K K K K", "substrate_atoms": 144, "positions_from_the_learned_potential_A": [[-1.57, 10.56, 7.34], [-0.6, 7.38, 7.34], [-4.68, 5.56, 8.61], [-1.83, 8.74, 8.61], [-3.89, 9.69, 8.56], [-2.61, 6.5, 8.56], [-0.55, 7.42, 9.92], [-1.62, 10.61, 9.93], [-3.82, 11.7, 10.76], [-2.69, 8.51, 10.76], [-4.07, 7.21, 12.05], [-2.45, 10.39, 12.05], [-0.37, 9.42, 12.06], [-6.14, 6.23, 12.06], [-2.68, 8.5, 13.34], [-3.83, 11.68, 13.34], [-1.66, 10.61, 14.2], [-0.51, 7.43, 14.2], [-4.61, 5.54, 15.48], [-1.9, 8.72, 15.48], [-3.97, 9.69, 15.48], [-2.54, 6.5, 15.48], [-0.51, 7.43, 16.76], [-1.66, 10.61, 16.76], [-3.83, 11.68, 17.62], [-2.68, 8.5, 17.62], [-4.07, 7.2, 18.9], [-2.44, 10.39, 18.9], [-0.37, 9.42, 18.9], [-6.14, 6.24, 18.9], [-2.68, 8.5, 20.17], [-3.83, 11.68, 20.17], [-1.66, 10.61, 21.04], [-0.51, 7.43, 21.04], [-4.61, 5.52, 22.27], [-1.91, 8.71, 22.27], [-3.98, 9.68, 22.36], [-2.53, 6.5, 22.36], [-0.5, 7.42, 23.64], [-1.67, 10.6, 23.63], [-3.83, 11.68, 24.5], [-2.7, 8.5, 24.5], [-4.01, 7.18, 25.71], [-2.51, 10.38, 25.71], [-0.45, 9.43, 25.87], [-6.05, 6.22, 25.88], [-2.8, 8.56, 27.13], [-3.72, 11.79, 27.13], [2.77, 4.19, 7.34], [-4.94, 7.38, 7.34], [-4.68, 11.93, 8.61], [-6.17, 8.74, 8.61], [0.45, 3.32, 8.56], [-6.95, 6.5, 8.56], [-4.89, 7.42, 9.92], [2.72, 4.24, 9.93], [0.52, 5.33, 10.76], [-7.03, 8.51, 10.76], [0.27, 0.84, 12.05], [1.89, 4.02, 12.05], [-4.71, 9.42, 12.06], [2.54, 6.23, 12.06], [-7.02, 8.5, 13.34], [0.51, 5.31, 13.34], [2.68, 4.24, 14.2], [-4.85, 7.43, 14.2], [-4.61, 11.91, 15.48], [-6.24, 8.72, 15.48], [0.37, 3.32, 15.48], [-6.88, 6.5, 15.48], [-4.85, 7.43, 16.76], [2.68, 4.24, 16.76], [0.51, 5.31, 17.62], [-7.02, 8.5, 17.62], [0.27, 0.83, 18.9], [1.9, 4.02, 18.9], [-4.71, 9.42, 18.9], [2.54, 6.24, 18.9], [-7.02, 8.5, 20.17], [0.51, 5.31, 20.17], [2.68, 4.24, 21.04], [-4.85, 7.43, 21.04], [-4.61, 11.89, 22.26], [-6.24, 8.7, 22.27], [0.37, 3.31, 22.36], [-6.87, 6.49, 22.36], [-4.85, 7.41, 23.63], [2.67, 4.22, 23.64], [0.51, 5.31, 24.51], [-7.02, 8.48, 24.5], [0.3, 0.83, 25.69], [1.83, 3.99, 25.72], [-4.79, 9.43, 25.88], [2.59, 6.25, 25.86], [-7.18, 8.5, 27.14], [0.62, 5.38, 27.14], [-1.57, 4.19, 7.34], [-0.6, 1.01, 7.34], [-0.34, 5.56, 8.61], [-1.83, 2.38, 8.61], [-3.89, 3.32, 8.56], [1.73, 6.5, 8.56], [-0.55, 1.05, 9.92], [-1.62, 4.24, 9.93], [-3.82, 5.33, 10.76], [-2.69, 2.14, 10.76], [0.27, 7.21, 12.05], [-2.45, 4.02, 12.05], [-0.37, 3.05, 12.06], [-1.8, 6.23, 12.06], [-2.68, 2.13, 13.34], [-3.83, 5.31, 13.34], [-1.66, 4.24, 14.2], [-0.51, 1.06, 14.2], [-0.27, 5.54, 15.48], [-1.9, 2.35, 15.48], [-3.97, 3.32, 15.48], [1.8, 6.5, 15.48], [-0.51, 1.06, 16.76], [-1.66, 4.24, 16.76], [-3.83, 5.31, 17.62], [-2.68, 2.13, 17.62], [0.27, 7.2, 18.9], [-2.44, 4.02, 18.9], [-0.37, 3.05, 18.9], [-1.8, 6.24, 18.9], [-2.68, 2.13, 20.17], [-3.83, 5.31, 20.17], [-1.66, 4.24, 21.04], [-0.51, 1.06, 21.04], [-0.26, 5.52, 22.27], [-1.91, 2.34, 22.26], [-3.98, 3.31, 22.36], [1.81, 6.49, 22.36], [-0.51, 1.04, 23.62], [-1.66, 4.23, 23.61], [-3.82, 5.31, 24.49], [-2.68, 2.13, 24.5], [0.33, 7.21, 25.71], [-2.47, 4.02, 25.68], [-0.42, 3.08, 25.82], [-1.73, 6.26, 25.85], [-2.79, 2.26, 27.13], [-3.67, 5.34, 27.13], [-5.03, 10.63, 40.66], [-2.86, 9.04, 36.95], [-5.02, 10.65, 33.23], [-3.06, 8.39, 29.74], [-0.69, 2.67, 40.66], [-7.2, 7.45, 36.95], [-0.71, 2.62, 33.05], [-7.34, 6.73, 29.38], [-0.69, 7.45, 40.66], [1.48, 5.85, 36.95], [-0.67, 7.49, 33.39], [0.93, 5.52, 29.74], [-5.03, 5.85, 40.66], [-2.86, 4.26, 36.95], [-5.03, 5.8, 33.23], [-3.49, 3.8, 29.36]], "relaxed_positions_A": [[-1.57, 10.56, 7.34], [-0.6, 7.38, 7.34], [-4.68, 5.56, 8.61], [-1.83, 8.74, 8.61], [-3.89, 9.69, 8.56], [-2.61, 6.5, 8.56], [-0.55, 7.42, 9.92], [-1.62, 10.61, 9.93], [-3.82, 11.7, 10.76], [-2.69, 8.51, 10.76], [-4.07, 7.21, 12.05], [-2.45, 10.39, 12.05], [-0.37, 9.42, 12.06], [-6.14, 6.23, 12.06], [-2.68, 8.5, 13.34], [-3.83, 11.68, 13.34], [-1.66, 10.61, 14.2], [-0.51, 7.43, 14.2], [-4.61, 5.54, 15.48], [-1.9, 8.72, 15.48], [-3.97, 9.69, 15.48], [-2.54, 6.5, 15.48], [-0.51, 7.43, 16.76], [-1.66, 10.61, 16.76], [-3.83, 11.68, 17.62], [-2.68, 8.5, 17.62], [-4.07, 7.2, 18.9], [-2.44, 10.39, 18.9], [-0.37, 9.42, 18.9], [-6.14, 6.24, 18.9], [-2.68, 8.5, 20.17], [-3.83, 11.68, 20.17], [-1.66, 10.61, 21.04], [-0.51, 7.43, 21.04], [-4.63, 5.54, 22.32], [-1.89, 8.72, 22.33], [-3.97, 9.69, 22.31], [-2.54, 6.51, 22.31], [-0.52, 7.42, 23.61], [-1.66, 10.61, 23.61], [-3.81, 11.68, 24.45], [-2.72, 8.51, 24.47], [-4.0, 7.17, 25.76], [-2.5, 10.38, 25.78], [-0.44, 9.41, 25.74], [-6.06, 6.23, 25.75], [-2.79, 8.54, 27.06], [-3.73, 11.82, 27.05], [2.77, 4.19, 7.34], [-4.94, 7.38, 7.34], [-4.68, 11.93, 8.61], [-6.17, 8.74, 8.61], [0.45, 3.32, 8.56], [-6.95, 6.5, 8.56], [-4.89, 7.42, 9.92], [2.72, 4.24, 9.93], [0.52, 5.33, 10.76], [-7.03, 8.51, 10.76], [0.27, 0.84, 12.05], [1.89, 4.02, 12.05], [-4.71, 9.42, 12.06], [2.54, 6.23, 12.06], [-7.02, 8.5, 13.34], [0.51, 5.31, 13.34], [2.68, 4.24, 14.2], [-4.85, 7.43, 14.2], [-4.61, 11.91, 15.48], [-6.24, 8.72, 15.48], [0.37, 3.32, 15.48], [-6.88, 6.5, 15.48], [-4.85, 7.43, 16.76], [2.68, 4.24, 16.76], [0.51, 5.31, 17.62], [-7.02, 8.5, 17.62], [0.27, 0.83, 18.9], [1.9, 4.02, 18.9], [-4.71, 9.42, 18.9], [2.54, 6.24, 18.9], [-7.02, 8.5, 20.17], [0.51, 5.31, 20.17], [2.68, 4.24, 21.04], [-4.85, 7.43, 21.04], [-4.62, 11.9, 22.31], [-6.22, 8.72, 22.32], [0.38, 3.33, 22.31], [-6.89, 6.51, 22.31], [-4.86, 7.42, 23.61], [2.68, 4.24, 23.61], [0.54, 5.32, 24.47], [-7.04, 8.5, 24.44], [0.31, 0.82, 25.69], [1.83, 3.98, 25.76], [-4.78, 9.44, 25.8], [2.59, 6.26, 25.78], [-7.15, 8.49, 27.03], [0.62, 5.35, 27.06], [-1.57, 4.19, 7.34], [-0.6, 1.01, 7.34], [-0.34, 5.56, 8.61], [-1.83, 2.38, 8.61], [-3.89, 3.32, 8.56], [1.73, 6.5, 8.56], [-0.55, 1.05, 9.92], [-1.62, 4.24, 9.93], [-3.82, 5.33, 10.76], [-2.69, 2.14, 10.76], [0.27, 7.21, 12.05], [-2.45, 4.02, 12.05], [-0.37, 3.05, 12.06], [-1.8, 6.23, 12.06], [-2.68, 2.13, 13.34], [-3.83, 5.31, 13.34], [-1.66, 4.24, 14.2], [-0.51, 1.06, 14.2], [-0.27, 5.54, 15.48], [-1.9, 2.35, 15.48], [-3.97, 3.32, 15.48], [1.8, 6.5, 15.48], [-0.51, 1.06, 16.76], [-1.66, 4.24, 16.76], [-3.83, 5.31, 17.62], [-2.68, 2.13, 17.62], [0.27, 7.2, 18.9], [-2.44, 4.02, 18.9], [-0.37, 3.05, 18.9], [-1.8, 6.24, 18.9], [-2.68, 2.13, 20.17], [-3.83, 5.31, 20.17], [-1.66, 4.24, 21.04], [-0.51, 1.06, 21.04], [-0.27, 5.54, 22.32], [-1.89, 2.35, 22.3], [-3.97, 3.33, 22.31], [1.8, 6.51, 22.31], [-0.52, 1.05, 23.58], [-1.65, 4.23, 23.58], [-3.8, 5.32, 24.43], [-2.7, 2.12, 24.44], [0.33, 7.2, 25.77], [-2.48, 4.0, 25.69], [-0.42, 3.07, 25.74], [-1.73, 6.25, 25.76], [-2.76, 2.26, 27.04], [-3.69, 5.3, 27.02], [-5.04, 10.6, 40.77], [-2.87, 9.01, 37.07], [-5.06, 10.56, 33.26], [-3.09, 8.51, 29.68], [-0.7, 2.64, 40.77], [-7.21, 7.42, 37.07], [-0.76, 2.57, 33.13], [-7.34, 6.88, 29.36], [-0.7, 7.41, 40.77], [1.47, 5.82, 37.07], [-0.73, 7.4, 33.37], [0.98, 5.45, 29.69], [-5.04, 5.82, 40.77], [-2.87, 4.23, 37.07], [-5.06, 5.76, 33.23], [-3.45, 3.8, 29.36]], "largest_force_eV_per_A": 0.055}, "run_times": ["structure search with the learned potential PET-MAD and D3 (160 atoms): 344 s on 16 vCPUs (AMD EPYC).", "r²SCAN+rVV10 potentials and edges of a bulk crystal in our DFT code (16 atoms): 5 s on 16 vCPUs (AMD EPYC).", "HSE06 band edges of a bulk crystal in our DFT code (16 atoms): 9 s on 16 vCPUs (Intel Xeon).", "r²SCAN+rVV10 relaxation of a slab in our DFT code, 2 runs (144 to 160 atoms): 113 to 560 s each on 16 vCPUs (Intel Xeon).", "r²SCAN+rVV10 single point of a slab in our DFT code, 2 runs (144 to 160 atoms): 161 to 529 s each on 16 vCPUs (Intel Xeon).", "r²SCAN+rVV10 relaxation of a slab in our DFT code (16 atoms): 41 s on 16 vCPUs (Intel Xeon).", "r²SCAN+rVV10 single point of a slab in our DFT code (16 atoms): 49 s on 16 vCPUs (Intel Xeon)."]}